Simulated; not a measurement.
{"title": "Na dissolved in NbB₂", "series": ["Guests in NbB₂, between the sites", "Guests in NbB₂, on the Nb site", "Na in conducting borides, oxides and phosphides, between the sites", "Na in conducting borides, oxides and phosphides, on a metal's site"], "method": "Plane-wave PAW DFT in our DFT code, in a neutral periodic cell of the ideal crystal, of fixed size, at 0 K, with no zero-point energy or spin–orbit coupling. The learned potential PET-OMat-S 1.0 proposed starting structures, and gives none of the values. r²SCAN relaxed them with quicker settings: a 2×2×2 k-mesh, a smearing of 0.2 eV, coarser grids, larger cores for a host's late metals, and plane waves that fade out around 390 eV. r²SCAN's energies are single points at those structures, on a 6×6×5 mesh (interpolated from a coarser one) with that cutoff at 390 eV and a search for lower electronic and magnetic states, and are extrapolated from a smearing of 0.1 eV to none. PBEsol, RPBE and optB86b-vdW gave single points on the coarse mesh, with spin only where r²SCAN has moments and with those structures stretched to each one's own lattice, and take r²SCAN's correction for the mesh.", "definitions": "A solution energy is that of putting one guest atom in the crystal, and is positive where that costs energy. The guest comes from body-centred cubic Na. A removed host atom joins its own pure element (body-centred cubic Nb; α-rhombohedral B), so energies for different sites aren't for one equilibrium. A relaxation volume is by how much the defect would swell the crystal at a fixed shape (which the bulk modulus also assumes), from the cell's pressure. The strain energy is roughly what that swelling would take off the solution energy, and hasn't been taken off.", "known_errors": "These solution energies haven't been checked against measurements. In tests, a final mesh 1.6 times as dense moved 9 solution energies by 0.03 eV on average (0.9% of their size, and 0.06 eV at most). Cells of twice the size moved 15 solution energies by 0.05 eV on average (1.4% of their size, and 0.19 eV at most). VASP in our DFT code's place moved 9 solution energies by 0.01 eV on average (0.3% of their size, and 0.03 eV at most).", "host": {"name": "NbB₂", "structure": "AlB₂ type", "space_group": "P6/mmm (191)", "r²SCAN lattice constants, Å": [3.102, 3.102, 3.324], "r²SCAN bulk modulus, GPa": 297, "supercell": "192 sites, at least 12.41 Å from their images", "formation energy, eV per atom": {"r²SCAN": -0.75, "PBEsol": -0.79, "RPBE": -0.71, "optB86b-vdW": -0.74}, "r²SCAN mean Bader charges, e": {"Nb": 1.42, "B": -0.71}}, "sites": {"on the Nb site": {"solution energy, eV": {"against pure Nb": {"r²SCAN": 1.62, "PBEsol": 2.14, "RPBE": 2.02, "optB86b-vdW": 1.79}}, "agreement": "r²SCAN, PBEsol, RPBE and optB86b-vdW put it from 1.62 to 2.14 eV, a spread of 32% of r²SCAN's value.", "in r²SCAN": {"guest's nearest atoms' distances, Å": {"B": [2.44, 2.44, 2.44, 2.44, 2.44, 2.44, 2.44, 2.44, 2.44, 2.44, 2.44, 2.44], "Nb": [3.1, 3.1, 3.1, 3.1, 3.1, 3.1]}, "guest's Bader charge, e": 0.79, "guest's Bader volume, Å³": 5.8, "guest's moment, μB": 0.0, "relaxation volume, Å³": 0.4, "those distances in the perfect crystal, Å": {"B": [2.44, 2.44, 2.44, 2.44, 2.44, 2.44, 2.44, 2.44, 2.44, 2.44, 2.44, 2.44], "Nb": [3.1, 3.1, 3.1, 3.1, 3.1, 3.1]}, "guest's distance from the site, Å": 0.0, "largest move of a host atom, Å": 0.03, "strain energy of the fixed cell, eV": 0.0, "atoms around the guest (x y z from it, Å)": "B -1.55 -0.89 1.66; B -1.55 -0.89 -1.66; B 0.00 1.79 1.66; B 0.00 -1.79 1.66; B -1.55 0.89 1.66; B 1.55 0.89 -1.66; B 1.55 0.89 1.66; B -1.54 0.89 -1.67; B 0.00 1.79 -1.66; B 1.55 -0.89 1.66; B 0.00 -1.79 -1.66; B 1.55 -0.89 -1.66; Nb -1.55 -2.68 0.00; Nb -1.55 2.69 0.00; Nb -3.10 0.00 0.00; Nb 3.10 0.00 0.00; Nb 1.56 -2.69 0.00; Nb 1.56 2.69 0.00; Nb 0.00 0.00 3.35; Nb 0.00 0.00 -3.35"}}, "added, as an interstitial": {"solution energy, eV": {"r²SCAN": 11.44, "PBEsol": 11.72, "RPBE": 11.43, "optB86b-vdW": 11.3}, "agreement": "r²SCAN, PBEsol, RPBE and optB86b-vdW put it from 11.30 to 11.72 eV, a spread of 4% of r²SCAN's value.", "in r²SCAN": {"form": "The guest is on a site of B, 0.02 Å from its centre. Empty or shared site: B (1.8 Å from the guest). An atom of B (2.1 Å from the guest) lies off the sites, 1.56 Å from an atom of B. An atom of B (2.1 Å from the guest) lies off the sites, 1.56 Å from an atom of B.", "guest's nearest atoms' distances, Å": {"B": [2.08, 2.08, 2.12, 2.12], "Nb": [2.59, 2.59, 2.64, 2.64, 2.64, 2.64]}, "guest's moment, μB": 0.0, "relaxation volume, Å³": 22.5, "atoms around the guest (x y z from it, Å)": "B 1.78 1.07 0.00; B -1.78 1.07 0.00; B 0.00 -1.97 0.78; B 0.00 -1.97 -0.78; Nb 0.00 1.91 1.75; Nb 0.00 1.91 -1.75; Nb 1.65 -0.90 1.86; Nb -1.65 -0.90 1.86; Nb -1.65 -0.90 -1.86; Nb 1.65 -0.90 -1.86; B 1.43 -2.62 0.00; B -1.43 -2.62 0.00; B 3.11 0.02 0.00; B -3.11 0.02 0.00; B 1.57 2.74 0.00; B -1.57 2.74 0.00; B 0.00 0.03 3.32; B 0.00 0.03 -3.32", "strain energy of the fixed cell, eV": 0.26}}}, "notes_on_the_results": {"doubts": ["In r²SCAN this ideal crystal would gain by forming vacancies at any chemical potentials, so a real one probably differs from it, and nothing is given for an equilibrium."]}, "run_times": ["r²SCAN relaxation of the perfect supercell, in our DFT code (192 atoms): 84 s on 16 vCPUs (AMD EPYC).", "r²SCAN single points at the full cutoff, on the fine mesh with a search for lower electronic states, and on the coarse mesh, in our DFT code (192 atoms): 821 s on 16 vCPUs (AMD EPYC).", "single points in PBEsol, RPBE, optB86b-vdW, in our DFT code (192 atoms): 158 s on 8 vCPUs (AMD EPYC).", "relaxations of a reference crystal or molecule in each functional, in our DFT code, 8 runs (1 to 36 atoms): 5 to 49 s each on 8 vCPUs (AMD EPYC).", "a search for single sites' forms with the learned potential PET-OMat-S 1.0, which only proposes structures (192 atoms): 85 s on 4 vCPUs (AMD EPYC).", "r²SCAN relaxations of one site, in our DFT code (192 atoms): 110 s on 8 vCPUs (AMD EPYC 9755).", "r²SCAN single points at the full cutoff, on the fine mesh with a search for lower electronic states, and on the coarse mesh, in our DFT code, 5 runs (192 to 193 atoms): 30 to 36 s each on one H100.", "single points in PBEsol, RPBE, optB86b-vdW, in our DFT code, 2 runs (192 to 193 atoms): 14 to 25 s each on one H100.", "a search for forms and paths with the learned potential PET-OMat-S 1.0, which only proposes structures (193 atoms): 1,861 s on 8 vCPUs (AMD EPYC).", "a stretch of the search for the lowest path, which is many r²SCAN relaxations and elastic bands, in our DFT code (193 atoms): 388 s on one H100."]}